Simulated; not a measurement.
{"series": "Thermal ALD on Ir(111) with HCHO", "what_changes": "the metal's precursor", "about": "These values are gathered from the members' own records, and the series may have further members that aren't given here. A pair of members is compared in the methods that have both. The methods disagree on it if two put it in opposite orders, each by more than any stated margin, and it's otherwise too close to tell if one is within that margin. Signs are counted likewise. A percentage is null where the mean size is within the margin. Agreement between methods doesn't show that they're right.", "quantities": [{"quantity": "the lowest temperature at which the film grows, limited or not, in K", "methods_and_checks": ["Our own mean-field simulations of thermal ALD on one face of the film, every 25 °C from 50 to 650 °C, with rate constants from plane-wave DFT: rev-vdW-DF2's structures and vibrations, and each functional's single points. Doses are 10 Pa of the precursor for 2 s and 100 Pa of each co-reactant for 10 s. optB88-vdW is close kin to rev-vdW-DF2, and RPBE has no dispersion, which can give a molecule a false barrier to landing. The model has only the film's own surface and buries free carbon only where a quantity says so, so it can miss the decomposition that ends a real window. It assumes that by-products never return, so that an uphill cycle can run, that a dose of Si or B limits itself, and that just one layer of a compound film can react in a cycle, and mixes freely. It also assumes that H and a co-reactant's own species don't crowd the precursor's, though in DFT's layers they do. Many windows rest on that, so a note gives rev-vdW-DF2's value with shared crowding where it differs. Each cycle has its own list of steps, whose choice can change a carbon-bearing precursor's growth hundreds of times, and decide whether there is any. A full layer can jam, since a step's products need their whole size in it, which can give a false lack of growth. Growth can be very sensitive to those sizes: making one residue 7% smaller cut one cycle's a hundredfold, and giving fragments that differ only in H their own sizes, in place of one, moved some onsets by over 200 K, in several functionals alike. Growth counts as the film's where it's near its composition, the precursor doesn't go on depositing with its residues, and no one foreign solid stays favoured, with over one atom a nm² of its foreign elements on the face, through all the doses (in unlimited growth, the precursor's) of the last cycle, or of most of the last ones where they swing. One usually is after some dose, so a real film may be impure. Growth doesn't count as self-limited where a longer dose of the precursor, or of a co-reactant with Al or Zn, was found to raise the deposit steeply, to several layers. All four functionals put every checked deposition from a halide, a carbonyl or RuO4 too far uphill, by about half of its enthalpy's mean size, so a lack of growth, or etching, may be false even where they agree. This model missed our pass mark against published processes (70% of each outcome right, and temperatures within 50 K, better than guessing their median and 75% in order). So did an earlier version, whose cases guided its changes. It ran at its own doses, on flat faces, and is fitted to no case, but wasn't built blind to any. Growth counted, self-limited or not, at any temperature that the paper tried, unless one foreign solid stayed favoured. The figures are rev-vdW-DF2's. Its new cases are too few for a pass. Of 6 processes that grew the metal, it grew it in 3, but all of those are just old cases with one more dose. In 6 that grew an oxide or a nitride, it grew no metal, but nothing else either. For 7 precursors, its temperatures of decomposition were a mean 219 K from the published ones (42% of the absolute temperature; +162 K with its sign), or 120 K (23%; +40 K) if their carbon can become graphite, against 85 K for guessing their median. Many of the published ones are only upper bounds, and one is disputed. On the old cases, which are no test of the changes, it grew the metal in 19 of the 24 that did (RPBE in 4, and rev-vdW-DF2 in 2 if every adsorbate crowds every other), and wrongly in 3 of the 11 that didn't. It was off by 78 K (16%; +58 K) in 18 lowest reported temperatures of growth, against 47 K for guessing, and by 267 K (50%; +255 K) in 8 of decomposition, or 126 K (24%; +37 K) with graphite, against 86 K. Temperatures outside 50 to 650 °C count as those ends, and without graphite 9 of the 15 precursors didn't decompose below 650 °C. Most of the processes that grew the metal burn the ligands of Ru, Rh or Ir, and none confirms the model's growth from a chloride, or of a silicide or an aluminide. The model also missed our pass mark on published processes for Co, Cu, Ni, Pt, W and four nitrides, with no silicide or aluminide among them. They were listed beforehand, but the model was then changed after runs on closely related cycles, and a few weren't calculated. In rev-vdW-DF2 it grew the metal in 13 of 15 that did (7 if every adsorbate crowds every other, and 4 in RPBE), though two of those were only a Cu precursor's own decomposition. The count stayed at 13 until more of nitrogen's steps were added, which made it 14, but that came after these results had been seen, so the gain is no test. It grew the metal in just 2 of 12 more that had been set aside as poorer tests. It grew a conducting nitride in 2 of 10 that did, and only from 450 °C. Of 28 that gave an oxide, another nitride or nothing, it wrongly grew the conductor in 11 (4 with that crowding), and nothing in 14. With O₂ or O₃ as the only co-reactant, all 12 processes of Co, Cu, Ni and W really gave oxides, but it gave the metal in 7. It was off by a mean 122 K (23% of the absolute temperature; +89 K with its sign) in 11 lowest reported temperatures of growth, most of all on the nitrides, against 79 K for guessing their median. In 11 temperatures of decomposition, many only bounds and none on Cu or Ni, it was off by 264 K (51%; +264 K), or 135 K (26%; +84 K) with graphite, against 66 K. Those figures count as 650 °C the 2 that didn't grow below that, and the 7 that didn't decompose (1 with graphite)."], "members": [{"member": "Ir(C2H4)2(acac)", "note": "None up to 923 K in rev-vdW-DF2, r²SCAN+rVV10, optB88-vdW and RPBE. The cycles already deposit from 498 K in rev-vdW-DF2 (solid C), 498 K in r²SCAN+rVV10 (solid C) and 523 K in optB88-vdW (solid C), and only the favouring of that solid keeps this from counting. How much of it would form wasn't calculated. The precursor's carbon has no sink in the model's main runs, so any that stays shuts the face, and limits the growth by assumption. A lack of deposition by the precursor alone, or a window's upper end, is therefore no sign that it's stable. In the other limit, if its carbon can also become graphite with no barrier, which may be too easy, the precursor alone first goes on depositing at 150 °C in rev-vdW-DF2. Only bare C atoms and chains become graphite, so any other fragments can jam the face, and delay that by over 100 K."}, {"member": "Ir(C2H4)2Cp", "note": "None up to 923 K in rev-vdW-DF2, r²SCAN+rVV10, optB88-vdW and RPBE. The precursor's carbon has no sink in the model's main runs, so any that stays shuts the face, and limits the growth by assumption. A lack of deposition by the precursor alone, or a window's upper end, is therefore no sign that it's stable. In the other limit, if its carbon can also become graphite with no barrier, which may be too easy, the precursor alone first goes on depositing at 400 °C in rev-vdW-DF2. Only bare C atoms and chains become graphite, so any other fragments can jam the face, and delay that by over 100 K."}, {"member": "Ir(CH2CHCH2)(CO)3", "note": "None up to 923 K in rev-vdW-DF2, r²SCAN+rVV10, optB88-vdW and RPBE. The cycles already deposit from 373 K in rev-vdW-DF2 (solid C), 398 K in r²SCAN+rVV10 (solid C), 348 K in optB88-vdW (solid C) and 448 K in RPBE (solid C), and only the favouring of that solid keeps this from counting. How much of it would form wasn't calculated. The precursor's carbon has no sink in the model's main runs, so any that stays shuts the face, and limits the growth by assumption. A lack of deposition by the precursor alone, or a window's upper end, is therefore no sign that it's stable. In the other limit, if its carbon can also become graphite with no barrier, which may be too easy, the precursor alone first goes on depositing at 75 °C in rev-vdW-DF2. Only bare C atoms and chains become graphite, so any other fragments can jam the face, and delay that by over 100 K. Only thresholds tell the two apart, so it may still rise in step with the dose. At 250 °C in r²SCAN+rVV10; 175 °C in RPBE the cycles don't settle, but swing, and their mean is given. Such swings need the model's uniform layer, and may not be real."}, {"member": "Ir(CH2CHCH2)3", "note": "None up to 923 K in rev-vdW-DF2, r²SCAN+rVV10, optB88-vdW and RPBE. The cycles already deposit from 473 K in rev-vdW-DF2 (solid C), 423 K in r²SCAN+rVV10 (solid C) and 473 K in optB88-vdW (solid C), and only the favouring of that solid keeps this from counting. How much of it would form wasn't calculated. As the precursor lands, a ligand already lets go of much of its hold on the metal, so its binding includes that, and its first barriers aren't those of the whole molecule. Whether a search finds such a form is partly chance, and can make similar precursors' binding differ by over 2 eV. The precursor's carbon has no sink in the model's main runs, so any that stays shuts the face, and limits the growth by assumption. A lack of deposition by the precursor alone, or a window's upper end, is therefore no sign that it's stable. In the other limit, if its carbon can also become graphite with no barrier, which may be too easy, the precursor alone first goes on depositing at 200 °C in rev-vdW-DF2. Only bare C atoms and chains become graphite, so any other fragments can jam the face, and delay that by over 100 K."}, {"member": "Ir(CH2CHCHCH2)Cp", "note": "None up to 923 K in rev-vdW-DF2, r²SCAN+rVV10, optB88-vdW and RPBE. The cycles already deposit from 723 K in rev-vdW-DF2 (solid C), 848 K in r²SCAN+rVV10 (solid C) and 723 K in optB88-vdW (solid C), and only the favouring of that solid keeps this from counting. How much of it would form wasn't calculated. The precursor's carbon has no sink in the model's main runs, so any that stays shuts the face, and limits the growth by assumption. A lack of deposition by the precursor alone, or a window's upper end, is therefore no sign that it's stable. In the other limit, if its carbon can also become graphite with no barrier, which may be too easy, the precursor alone first goes on depositing at 475 °C in rev-vdW-DF2. Only bare C atoms and chains become graphite, so any other fragments can jam the face, and delay that by over 100 K."}, {"member": "Ir(EtCp)(CO)2", "note": "None up to 923 K in rev-vdW-DF2, r²SCAN+rVV10, optB88-vdW and RPBE. The cycles already deposit from 373 K in rev-vdW-DF2 (solid C), 398 K in r²SCAN+rVV10 (solid C), 373 K in optB88-vdW (solid C) and 598 K in RPBE (solid C), and only the favouring of that solid keeps this from counting. How much of it would form wasn't calculated. At 575 °C in rev-vdW-DF2; 650 °C in r²SCAN+rVV10 the deposit rises in step with the precursor's dose, though the precursor alone deposits almost nothing. That run has only the shared steps, and may crowd the precursor's own O, N or Si differently, so either result may be false. As the precursor lands, a ligand already lets go of much of its hold on the metal, so its binding includes that, and its first barriers aren't those of the whole molecule. Whether a search finds such a form is partly chance, and can make similar precursors' binding differ by over 2 eV. The precursor's carbon has no sink in the model's main runs, so any that stays shuts the face, and limits the growth by assumption. A lack of deposition by the precursor alone, or a window's upper end, is therefore no sign that it's stable. In the other limit, if its carbon can also become graphite with no barrier, which may be too easy, the precursor alone first goes on depositing at 225 °C in rev-vdW-DF2. Only bare C atoms and chains become graphite, so any other fragments can jam the face, and delay that by over 100 K. Growth counts as self-limited at 275 to 325 °C in rev-vdW-DF2; 325 to 375 °C in optB88-vdW, though it's unlimited at a lower temperature. Only thresholds tell the two apart, so it may still rise in step with the dose. "}, {"member": "Ir(EtCp)(chd)", "note": "None up to 923 K in rev-vdW-DF2, r²SCAN+rVV10, optB88-vdW and RPBE. The precursor's carbon has no sink in the model's main runs, so any that stays shuts the face, and limits the growth by assumption. A lack of deposition by the precursor alone, or a window's upper end, is therefore no sign that it's stable. In the other limit, if its carbon can also become graphite with no barrier, which may be too easy, the precursor alone first goes on depositing at 350 °C in rev-vdW-DF2. Only bare C atoms and chains become graphite, so any other fragments can jam the face, and delay that by over 100 K."}, {"member": "Ir(EtCp)(cod)", "note": "None up to 923 K in rev-vdW-DF2, r²SCAN+rVV10, optB88-vdW and RPBE. The precursor's carbon has no sink in the model's main runs, so any that stays shuts the face, and limits the growth by assumption. A lack of deposition by the precursor alone, or a window's upper end, is therefore no sign that it's stable. In the other limit, if its carbon can also become graphite with no barrier, which may be too easy, the precursor alone first goes on depositing at 350 °C in rev-vdW-DF2. Only bare C atoms and chains become graphite, so any other fragments can jam the face, and delay that by over 100 K."}, {"member": "Ir(Me-amd)(CO)2", "note": "None up to 923 K in rev-vdW-DF2, r²SCAN+rVV10, optB88-vdW and RPBE. The cycles already deposit from 448 K in rev-vdW-DF2 (solid C), 498 K in r²SCAN+rVV10 (solid C), 448 K in optB88-vdW (solid C) and 473 K in RPBE (solid C), and only the favouring of that solid keeps this from counting. How much of it would form wasn't calculated. The precursor's carbon has no sink in the model's main runs, so any that stays shuts the face, and limits the growth by assumption. A lack of deposition by the precursor alone, or a window's upper end, is therefore no sign that it's stable. In the other limit, if its carbon can also become graphite with no barrier, which may be too easy, the precursor alone first goes on depositing at 175 °C in rev-vdW-DF2. Only bare C atoms and chains become graphite, so any other fragments can jam the face, and delay that by over 100 K. Growth counts as self-limited at 225 to 300 °C in rev-vdW-DF2; 250 to 325 °C in r²SCAN+rVV10, though it's unlimited at a lower temperature. Only thresholds tell the two apart, so it may still rise in step with the dose."}, {"member": "Ir(MeCp)(chd)", "note": "None up to 923 K in rev-vdW-DF2, r²SCAN+rVV10, optB88-vdW and RPBE. The precursor's carbon has no sink in the model's main runs, so any that stays shuts the face, and limits the growth by assumption. A lack of deposition by the precursor alone, or a window's upper end, is therefore no sign that it's stable. In the other limit, if its carbon can also become graphite with no barrier, which may be too easy, the precursor alone first goes on depositing at 425 °C in rev-vdW-DF2. Only bare C atoms and chains become graphite, so any other fragments can jam the face, and delay that by over 100 K."}, {"member": "Ir(MeCp)(cod)", "note": "None up to 923 K in rev-vdW-DF2, r²SCAN+rVV10, optB88-vdW and RPBE. The precursor's carbon has no sink in the model's main runs, so any that stays shuts the face, and limits the growth by assumption. A lack of deposition by the precursor alone, or a window's upper end, is therefore no sign that it's stable. In the other limit, if its carbon can also become graphite with no barrier, which may be too easy, the precursor alone first goes on depositing at 400 °C in rev-vdW-DF2. Only bare C atoms and chains become graphite, so any other fragments can jam the face, and delay that by over 100 K."}, {"member": "Ir(acac)(CO)2", "note": "None up to 923 K in rev-vdW-DF2, r²SCAN+rVV10, optB88-vdW and RPBE. The cycles already deposit from 498 K in rev-vdW-DF2 (solid C), 498 K in r²SCAN+rVV10 (solid C) and 498 K in optB88-vdW (solid C), and only the favouring of that solid keeps this from counting. How much of it would form wasn't calculated. The precursor's carbon has no sink in the model's main runs, so any that stays shuts the face, and limits the growth by assumption. A lack of deposition by the precursor alone, or a window's upper end, is therefore no sign that it's stable. In the other limit, if its carbon can also become graphite with no barrier, which may be too easy, the precursor alone first goes on depositing at 175 °C in rev-vdW-DF2. Only bare C atoms and chains become graphite, so any other fragments can jam the face, and delay that by over 100 K."}, {"member": "Ir(acac)3", "note": "None up to 923 K in rev-vdW-DF2, r²SCAN+rVV10, optB88-vdW and RPBE. The cycles already deposit from 548 K in rev-vdW-DF2 (solid C), 548 K in r²SCAN+rVV10 (solid C) and 548 K in optB88-vdW (solid C), and only the favouring of that solid keeps this from counting. How much of it would form wasn't calculated. The precursor's carbon has no sink in the model's main runs, so any that stays shuts the face, and limits the growth by assumption. A lack of deposition by the precursor alone, or a window's upper end, is therefore no sign that it's stable. In the other limit, if its carbon can also become graphite with no barrier, which may be too easy, the precursor alone first goes on depositing at 225 °C in rev-vdW-DF2. Only bare C atoms and chains become graphite, so any other fragments can jam the face, and delay that by over 100 K."}, {"member": "Ir(cod)Cp", "note": "None up to 923 K in rev-vdW-DF2, r²SCAN+rVV10, optB88-vdW and RPBE. The precursor's carbon has no sink in the model's main runs, so any that stays shuts the face, and limits the growth by assumption. A lack of deposition by the precursor alone, or a window's upper end, is therefore no sign that it's stable. In the other limit, if its carbon can also become graphite with no barrier, which may be too easy, the precursor alone first goes on depositing at 450 °C in rev-vdW-DF2. Only bare C atoms and chains become graphite, so any other fragments can jam the face, and delay that by over 100 K."}, {"member": "Ir(hfac)(CO)2", "note": "None up to 923 K in rev-vdW-DF2, r²SCAN+rVV10, optB88-vdW and RPBE. The cycles already deposit from 498 K in rev-vdW-DF2 (solid C), 498 K in r²SCAN+rVV10 (solid C) and 498 K in optB88-vdW (solid C), and only the favouring of that solid keeps this from counting. How much of it would form wasn't calculated. The precursor's carbon has no sink in the model's main runs, so any that stays shuts the face, and limits the growth by assumption. A lack of deposition by the precursor alone, or a window's upper end, is therefore no sign that it's stable. In the other limit, if its carbon can also become graphite with no barrier, which may be too easy, the precursor alone still stops up to 650 °C in rev-vdW-DF2. Other residues, or fragments that don't reach bare C, can still shut the face, so that is no sign of stability either. "}, {"member": "IrCl(CO)3", "note": "The cycles already deposit from 398 K in rev-vdW-DF2 (solid C), 423 K in r²SCAN+rVV10 (solid C) and 398 K in optB88-vdW (solid C), and only the favouring of that solid keeps this from counting. How much of it would form wasn't calculated. At 200 °C rev-vdW-DF2 favours solid C after HCHO, by 0.43 eV an atom. The model keeps such atoms on top, for another dose to remove, so a real film may be less pure, or that solid. The precursor's carbon has no sink in the model's main runs, so any that stays shuts the face, and limits the growth by assumption. A lack of deposition by the precursor alone, or a window's upper end, is therefore no sign that it's stable. In the other limit, if its carbon can also become graphite with no barrier, which may be too easy, the precursor alone first goes on depositing at 200 °C in rev-vdW-DF2. Only bare C atoms and chains become graphite, so any other fragments can jam the face, and delay that by over 100 K. IrCl3 (which is assumed to be as volatile as IrI3) leaves as fast as its vapour pressure in the model allows at 525 to 625 °C in rev-vdW-DF2; 575 to 650 °C in r²SCAN+rVV10; 550 to 650 °C in optB88-vdW. That rate is an upper bound, and the pressure can be several powers of ten off, so any etching, onset or end of growth there is unsure.", "rev-vdW-DF2": 423.0, "r²SCAN+rVV10": 473.0, "optB88-vdW": 423.0, "RPBE": 473.0}, {"member": "IrCl3", "note": "With shared crowding, 473 K. At 175 °C rev-vdW-DF2 favours solid C after HCHO, by 0.35 eV an atom. The model keeps such atoms on top, for another dose to remove, so a real film may be less pure, or that solid. In rev-vdW-DF2, if it is as volatile as IrI3, IrCl3's dose is over 10,000 times its vapour pressure at 50 to 600 °C, so it would probably just condense there. The model doesn't let it, so any growth there may be false.", "rev-vdW-DF2": 373.0, "r²SCAN+rVV10": 398.0, "optB88-vdW": 373.0, "RPBE": 473.0}, {"member": "IrCp(CO)2", "note": "None up to 923 K in rev-vdW-DF2, r²SCAN+rVV10, optB88-vdW and RPBE. The cycles already deposit from 923 K in optB88-vdW (solid C) and 723 K in RPBE (solid C), and only the favouring of that solid keeps this from counting. How much of it would form wasn't calculated. As the precursor lands, a ligand already lets go of much of its hold on the metal, so its binding includes that, and its first barriers aren't those of the whole molecule. Whether a search finds such a form is partly chance, and can make similar precursors' binding differ by over 2 eV. The precursor's carbon has no sink in the model's main runs, so any that stays shuts the face, and limits the growth by assumption. A lack of deposition by the precursor alone, or a window's upper end, is therefore no sign that it's stable. In the other limit, if its carbon can also become graphite with no barrier, which may be too easy, the precursor alone first goes on depositing at 450 °C in rev-vdW-DF2. Only bare C atoms and chains become graphite, so any other fragments can jam the face, and delay that by over 100 K."}, {"member": "IrF6", "note": "None up to 923 K in RPBE. With shared crowding, none. At 500 °C rev-vdW-DF2 favours solid C after HCHO, by 0.54 eV an atom. The model keeps such atoms on top, for another dose to remove, so a real film may be less pure, or that solid. IrF4 leaves as fast as its vapour pressure in the model allows at 75 °C in r²SCAN+rVV10; 50 °C in optB88-vdW. That rate is an upper bound, and the pressure can be several powers of ten off, so any etching, onset or end of growth there is unsure. Up to 400 °C the film is etched as IrF4 in only some functionals (350 to 400 °C in RPBE), so that may be their error. Whether the film grows up to 400 °C in rev-vdW-DF2 is reversed if a metal atom can join or leave the film with one halogen, as at a kink.", "rev-vdW-DF2": 773.0, "r²SCAN+rVV10": 823.0, "optB88-vdW": 748.0}, {"member": "IrH(CO)4", "note": "None up to 923 K in rev-vdW-DF2, r²SCAN+rVV10 and optB88-vdW. With shared crowding, 348 K. The cycles already deposit from 348 K in rev-vdW-DF2 (solid C), 373 K in r²SCAN+rVV10 (solid C) and 348 K in optB88-vdW (solid C), and only the favouring of that solid keeps this from counting. How much of it would form wasn't calculated. The precursor's carbon has no sink in the model's main runs, so any that stays shuts the face, and limits the growth by assumption. A lack of deposition by the precursor alone, or a window's upper end, is therefore no sign that it's stable. In the other limit, if its carbon can also become graphite with no barrier, which may be too easy, the precursor alone first goes on depositing at 75 °C in rev-vdW-DF2. Only bare C atoms and chains become graphite, so any other fragments can jam the face, and delay that by over 100 K.", "RPBE": 348.0}, {"member": "IrH(PF3)4", "note": "None up to 923 K in rev-vdW-DF2 and RPBE. The cycles already deposit from 423 K in r²SCAN+rVV10 (solid C) and 523 K in optB88-vdW (solid C), and only the favouring of that solid keeps this from counting. How much of it would form wasn't calculated. Growth counts as self-limited at 425 °C in r²SCAN+rVV10, though it's unlimited at a lower temperature. Only thresholds tell the two apart, so it may still rise in step with the dose. ", "r²SCAN+rVV10": 548.0, "optB88-vdW": 548.0}], "agreement": {"margin": 25.0, "all methods but RPBE": {"on_each_member's_sign": {"agree": 4, "disagree": 0}, "on_each_pair's_order": {"agree": 6, "disagree": 0}}, "all methods": {"on_each_member's_sign": {"agree": 4, "disagree": 0}, "on_each_pair's_order": {"agree": 5, "disagree": 0, "too_close_to_tell": 1}}, "optB88-vdW against r²SCAN+rVV10": {"on_each_member's_sign": {"agree": 4, "disagree": 0}, "on_each_pair's_order": {"agree": 6, "disagree": 0}, "mean_difference": -37.5, "mean_absolute_difference_as_percent_of_the_mean_size": 6.7, "mean_absolute_difference_in_changes_between_members_as_percent_of_their_mean_size": 18.5}, "rev-vdW-DF2 against r²SCAN+rVV10": {"on_each_member's_sign": {"agree": 3, "disagree": 0}, "on_each_pair's_order": {"agree": 3, "disagree": 0}, "mean_difference": -41.7, "mean_absolute_difference_as_percent_of_the_mean_size": 7.4, "mean_absolute_difference_in_changes_between_members_as_percent_of_their_mean_size": 5.9}, "RPBE against r²SCAN+rVV10": {"on_each_member's_sign": {"agree": 2, "disagree": 0}, "on_each_pair's_order": {"agree": 0, "disagree": 0, "too_close_to_tell": 1}, "mean_difference": 37.5, "mean_absolute_difference_as_percent_of_the_mean_size": 8.6, "mean_absolute_difference_in_changes_between_members_as_percent_of_their_mean_size": 100.0}}}, {"quantity": "the lowest temperature at which the precursor by itself goes on depositing its metal, or a carbide, nitride, oxide or phosphide of it, in K", "methods_and_checks": ["Our own mean-field simulations of thermal ALD on one face of the film, every 25 °C from 50 to 650 °C, with rate constants from plane-wave DFT: rev-vdW-DF2's structures and vibrations, and each functional's single points. Doses are 10 Pa of the precursor for 2 s and 100 Pa of each co-reactant for 10 s. optB88-vdW is close kin to rev-vdW-DF2, and RPBE has no dispersion, which can give a molecule a false barrier to landing. The model has only the film's own surface and buries free carbon only where a quantity says so, so it can miss the decomposition that ends a real window. It assumes that by-products never return, so that an uphill cycle can run, that a dose of Si or B limits itself, and that just one layer of a compound film can react in a cycle, and mixes freely. It also assumes that H and a co-reactant's own species don't crowd the precursor's, though in DFT's layers they do. Many windows rest on that, so a note gives rev-vdW-DF2's value with shared crowding where it differs. Each cycle has its own list of steps, whose choice can change a carbon-bearing precursor's growth hundreds of times, and decide whether there is any. A full layer can jam, since a step's products need their whole size in it, which can give a false lack of growth. Growth can be very sensitive to those sizes: making one residue 7% smaller cut one cycle's a hundredfold, and giving fragments that differ only in H their own sizes, in place of one, moved some onsets by over 200 K, in several functionals alike. Growth counts as the film's where it's near its composition, the precursor doesn't go on depositing with its residues, and no one foreign solid stays favoured, with over one atom a nm² of its foreign elements on the face, through all the doses (in unlimited growth, the precursor's) of the last cycle, or of most of the last ones where they swing. One usually is after some dose, so a real film may be impure. Growth doesn't count as self-limited where a longer dose of the precursor, or of a co-reactant with Al or Zn, was found to raise the deposit steeply, to several layers. All four functionals put every checked deposition from a halide, a carbonyl or RuO4 too far uphill, by about half of its enthalpy's mean size, so a lack of growth, or etching, may be false even where they agree. This model missed our pass mark against published processes (70% of each outcome right, and temperatures within 50 K, better than guessing their median and 75% in order). So did an earlier version, whose cases guided its changes. It ran at its own doses, on flat faces, and is fitted to no case, but wasn't built blind to any. Growth counted, self-limited or not, at any temperature that the paper tried, unless one foreign solid stayed favoured. The figures are rev-vdW-DF2's. Its new cases are too few for a pass. Of 6 processes that grew the metal, it grew it in 3, but all of those are just old cases with one more dose. In 6 that grew an oxide or a nitride, it grew no metal, but nothing else either. For 7 precursors, its temperatures of decomposition were a mean 219 K from the published ones (42% of the absolute temperature; +162 K with its sign), or 120 K (23%; +40 K) if their carbon can become graphite, against 85 K for guessing their median. Many of the published ones are only upper bounds, and one is disputed. On the old cases, which are no test of the changes, it grew the metal in 19 of the 24 that did (RPBE in 4, and rev-vdW-DF2 in 2 if every adsorbate crowds every other), and wrongly in 3 of the 11 that didn't. It was off by 78 K (16%; +58 K) in 18 lowest reported temperatures of growth, against 47 K for guessing, and by 267 K (50%; +255 K) in 8 of decomposition, or 126 K (24%; +37 K) with graphite, against 86 K. Temperatures outside 50 to 650 °C count as those ends, and without graphite 9 of the 15 precursors didn't decompose below 650 °C. Most of the processes that grew the metal burn the ligands of Ru, Rh or Ir, and none confirms the model's growth from a chloride, or of a silicide or an aluminide. The model also missed our pass mark on published processes for Co, Cu, Ni, Pt, W and four nitrides, with no silicide or aluminide among them. They were listed beforehand, but the model was then changed after runs on closely related cycles, and a few weren't calculated. In rev-vdW-DF2 it grew the metal in 13 of 15 that did (7 if every adsorbate crowds every other, and 4 in RPBE), though two of those were only a Cu precursor's own decomposition. The count stayed at 13 until more of nitrogen's steps were added, which made it 14, but that came after these results had been seen, so the gain is no test. It grew the metal in just 2 of 12 more that had been set aside as poorer tests. It grew a conducting nitride in 2 of 10 that did, and only from 450 °C. Of 28 that gave an oxide, another nitride or nothing, it wrongly grew the conductor in 11 (4 with that crowding), and nothing in 14. With O₂ or O₃ as the only co-reactant, all 12 processes of Co, Cu, Ni and W really gave oxides, but it gave the metal in 7. It was off by a mean 122 K (23% of the absolute temperature; +89 K with its sign) in 11 lowest reported temperatures of growth, most of all on the nitrides, against 79 K for guessing their median. In 11 temperatures of decomposition, many only bounds and none on Cu or Ni, it was off by 264 K (51%; +264 K), or 135 K (26%; +84 K) with graphite, against 66 K. Those figures count as 650 °C the 2 that didn't grow below that, and the 7 that didn't decompose (1 with graphite)."], "members": [{"member": "Ir(C2H4)2(acac)", "note": "No temperature can be given in RPBE. The precursor's carbon has no sink in the model's main runs, so any that stays shuts the face, and limits the growth by assumption. A lack of deposition by the precursor alone, or a window's upper end, is therefore no sign that it's stable. In the other limit, if its carbon can also become graphite with no barrier, which may be too easy, the precursor alone first goes on depositing at 150 °C in rev-vdW-DF2. Only bare C atoms and chains become graphite, so any other fragments can jam the face, and delay that by over 100 K.", "rev-vdW-DF2": 623.0, "r²SCAN+rVV10": 648.0, "optB88-vdW": 598.0}, {"member": "Ir(C2H4)2Cp", "note": "No temperature can be given in rev-vdW-DF2, r²SCAN+rVV10, optB88-vdW and RPBE. The precursor's carbon has no sink in the model's main runs, so any that stays shuts the face, and limits the growth by assumption. A lack of deposition by the precursor alone, or a window's upper end, is therefore no sign that it's stable. In the other limit, if its carbon can also become graphite with no barrier, which may be too easy, the precursor alone first goes on depositing at 400 °C in rev-vdW-DF2. Only bare C atoms and chains become graphite, so any other fragments can jam the face, and delay that by over 100 K."}, {"member": "Ir(CH2CHCH2)(CO)3", "note": "With shared crowding, 373 K. The precursor's carbon has no sink in the model's main runs, so any that stays shuts the face, and limits the growth by assumption. A lack of deposition by the precursor alone, or a window's upper end, is therefore no sign that it's stable. In the other limit, if its carbon can also become graphite with no barrier, which may be too easy, the precursor alone first goes on depositing at 75 °C in rev-vdW-DF2. Only bare C atoms and chains become graphite, so any other fragments can jam the face, and delay that by over 100 K.", "rev-vdW-DF2": 348.0, "r²SCAN+rVV10": 373.0, "optB88-vdW": 348.0, "RPBE": 473.0}, {"member": "Ir(CH2CHCH2)3", "note": "No temperature can be given in RPBE. With shared crowding, 623 K. As the precursor lands, a ligand already lets go of much of its hold on the metal, so its binding includes that, and its first barriers aren't those of the whole molecule. Whether a search finds such a form is partly chance, and can make similar precursors' binding differ by over 2 eV. The precursor's carbon has no sink in the model's main runs, so any that stays shuts the face, and limits the growth by assumption. A lack of deposition by the precursor alone, or a window's upper end, is therefore no sign that it's stable. In the other limit, if its carbon can also become graphite with no barrier, which may be too easy, the precursor alone first goes on depositing at 200 °C in rev-vdW-DF2. Only bare C atoms and chains become graphite, so any other fragments can jam the face, and delay that by over 100 K.", "rev-vdW-DF2": 673.0, "r²SCAN+rVV10": 573.0, "optB88-vdW": 648.0}, {"member": "Ir(CH2CHCHCH2)Cp", "note": "No temperature can be given in RPBE. With shared crowding, 773 K. The precursor's carbon has no sink in the model's main runs, so any that stays shuts the face, and limits the growth by assumption. A lack of deposition by the precursor alone, or a window's upper end, is therefore no sign that it's stable. In the other limit, if its carbon can also become graphite with no barrier, which may be too easy, the precursor alone first goes on depositing at 475 °C in rev-vdW-DF2. Only bare C atoms and chains become graphite, so any other fragments can jam the face, and delay that by over 100 K.", "rev-vdW-DF2": 848.0, "r²SCAN+rVV10": 873.0, "optB88-vdW": 848.0}, {"member": "Ir(EtCp)(CO)2", "note": "No temperature can be given in r²SCAN+rVV10. With shared crowding, 373 K. At 575 °C in rev-vdW-DF2; 650 °C in r²SCAN+rVV10 the deposit rises in step with the precursor's dose, though the precursor alone deposits almost nothing. That run has only the shared steps, and may crowd the precursor's own O, N or Si differently, so either result may be false. As the precursor lands, a ligand already lets go of much of its hold on the metal, so its binding includes that, and its first barriers aren't those of the whole molecule. Whether a search finds such a form is partly chance, and can make similar precursors' binding differ by over 2 eV. The precursor's carbon has no sink in the model's main runs, so any that stays shuts the face, and limits the growth by assumption. A lack of deposition by the precursor alone, or a window's upper end, is therefore no sign that it's stable. In the other limit, if its carbon can also become graphite with no barrier, which may be too easy, the precursor alone first goes on depositing at 225 °C in rev-vdW-DF2. Only bare C atoms and chains become graphite, so any other fragments can jam the face, and delay that by over 100 K.", "rev-vdW-DF2": 523.0, "optB88-vdW": 473.0, "RPBE": 598.0}, {"member": "Ir(EtCp)(chd)", "note": "No temperature can be given in rev-vdW-DF2, r²SCAN+rVV10, optB88-vdW and RPBE. The precursor's carbon has no sink in the model's main runs, so any that stays shuts the face, and limits the growth by assumption. A lack of deposition by the precursor alone, or a window's upper end, is therefore no sign that it's stable. In the other limit, if its carbon can also become graphite with no barrier, which may be too easy, the precursor alone first goes on depositing at 350 °C in rev-vdW-DF2. Only bare C atoms and chains become graphite, so any other fragments can jam the face, and delay that by over 100 K."}, {"member": "Ir(EtCp)(cod)", "note": "No temperature can be given in rev-vdW-DF2, r²SCAN+rVV10, optB88-vdW and RPBE. The precursor's carbon has no sink in the model's main runs, so any that stays shuts the face, and limits the growth by assumption. A lack of deposition by the precursor alone, or a window's upper end, is therefore no sign that it's stable. In the other limit, if its carbon can also become graphite with no barrier, which may be too easy, the precursor alone first goes on depositing at 350 °C in rev-vdW-DF2. Only bare C atoms and chains become graphite, so any other fragments can jam the face, and delay that by over 100 K."}, {"member": "Ir(Me-amd)(CO)2", "note": "With shared crowding, 398 K. The precursor's carbon has no sink in the model's main runs, so any that stays shuts the face, and limits the growth by assumption. A lack of deposition by the precursor alone, or a window's upper end, is therefore no sign that it's stable. In the other limit, if its carbon can also become graphite with no barrier, which may be too easy, the precursor alone first goes on depositing at 175 °C in rev-vdW-DF2. Only bare C atoms and chains become graphite, so any other fragments can jam the face, and delay that by over 100 K.", "rev-vdW-DF2": 523.0, "r²SCAN+rVV10": 548.0, "optB88-vdW": 448.0, "RPBE": 473.0}, {"member": "Ir(MeCp)(chd)", "note": "No temperature can be given in rev-vdW-DF2, r²SCAN+rVV10, optB88-vdW and RPBE. The precursor's carbon has no sink in the model's main runs, so any that stays shuts the face, and limits the growth by assumption. A lack of deposition by the precursor alone, or a window's upper end, is therefore no sign that it's stable. In the other limit, if its carbon can also become graphite with no barrier, which may be too easy, the precursor alone first goes on depositing at 425 °C in rev-vdW-DF2. Only bare C atoms and chains become graphite, so any other fragments can jam the face, and delay that by over 100 K."}, {"member": "Ir(MeCp)(cod)", "note": "No temperature can be given in rev-vdW-DF2, r²SCAN+rVV10, optB88-vdW and RPBE. The precursor's carbon has no sink in the model's main runs, so any that stays shuts the face, and limits the growth by assumption. A lack of deposition by the precursor alone, or a window's upper end, is therefore no sign that it's stable. In the other limit, if its carbon can also become graphite with no barrier, which may be too easy, the precursor alone first goes on depositing at 400 °C in rev-vdW-DF2. Only bare C atoms and chains become graphite, so any other fragments can jam the face, and delay that by over 100 K."}, {"member": "Ir(acac)(CO)2", "note": "No temperature can be given in RPBE. The precursor's carbon has no sink in the model's main runs, so any that stays shuts the face, and limits the growth by assumption. A lack of deposition by the precursor alone, or a window's upper end, is therefore no sign that it's stable. In the other limit, if its carbon can also become graphite with no barrier, which may be too easy, the precursor alone first goes on depositing at 175 °C in rev-vdW-DF2. Only bare C atoms and chains become graphite, so any other fragments can jam the face, and delay that by over 100 K.", "rev-vdW-DF2": 573.0, "r²SCAN+rVV10": 598.0, "optB88-vdW": 573.0}, {"member": "Ir(acac)3", "note": "No temperature can be given in rev-vdW-DF2, r²SCAN+rVV10, optB88-vdW and RPBE. The precursor's carbon has no sink in the model's main runs, so any that stays shuts the face, and limits the growth by assumption. A lack of deposition by the precursor alone, or a window's upper end, is therefore no sign that it's stable. In the other limit, if its carbon can also become graphite with no barrier, which may be too easy, the precursor alone first goes on depositing at 225 °C in rev-vdW-DF2. Only bare C atoms and chains become graphite, so any other fragments can jam the face, and delay that by over 100 K."}, {"member": "Ir(cod)Cp", "note": "No temperature can be given in rev-vdW-DF2, r²SCAN+rVV10, optB88-vdW and RPBE. With shared crowding, 923 K. The precursor's carbon has no sink in the model's main runs, so any that stays shuts the face, and limits the growth by assumption. A lack of deposition by the precursor alone, or a window's upper end, is therefore no sign that it's stable. In the other limit, if its carbon can also become graphite with no barrier, which may be too easy, the precursor alone first goes on depositing at 450 °C in rev-vdW-DF2. Only bare C atoms and chains become graphite, so any other fragments can jam the face, and delay that by over 100 K."}, {"member": "Ir(hfac)(CO)2", "note": "No temperature can be given in rev-vdW-DF2, r²SCAN+rVV10, optB88-vdW and RPBE. The precursor's carbon has no sink in the model's main runs, so any that stays shuts the face, and limits the growth by assumption. A lack of deposition by the precursor alone, or a window's upper end, is therefore no sign that it's stable. In the other limit, if its carbon can also become graphite with no barrier, which may be too easy, the precursor alone still stops up to 650 °C in rev-vdW-DF2. Other residues, or fragments that don't reach bare C, can still shut the face, so that is no sign of stability either."}, {"member": "IrCl(CO)3", "note": "The precursor's carbon has no sink in the model's main runs, so any that stays shuts the face, and limits the growth by assumption. A lack of deposition by the precursor alone, or a window's upper end, is therefore no sign that it's stable. In the other limit, if its carbon can also become graphite with no barrier, which may be too easy, the precursor alone first goes on depositing at 200 °C in rev-vdW-DF2. Only bare C atoms and chains become graphite, so any other fragments can jam the face, and delay that by over 100 K. IrCl3 (which is assumed to be as volatile as IrI3) leaves as fast as its vapour pressure in the model allows at 525 to 600 °C in rev-vdW-DF2; 575 to 650 °C in r²SCAN+rVV10; 550 to 650 °C in optB88-vdW. That rate is an upper bound, and the pressure can be several powers of ten off, so any etching, onset or end of growth there is unsure.", "rev-vdW-DF2": 473.0, "r²SCAN+rVV10": 523.0, "optB88-vdW": 498.0, "RPBE": 498.0}, {"member": "IrCl3", "note": "In rev-vdW-DF2, if it is as volatile as IrI3, IrCl3's dose is over 10,000 times its vapour pressure at 50 to 600 °C, so it would probably just condense there. The model doesn't let it, so any growth there may be false.", "rev-vdW-DF2": 498.0, "r²SCAN+rVV10": 548.0, "optB88-vdW": 498.0, "RPBE": 498.0}, {"member": "IrCp(CO)2", "note": "No temperature can be given in rev-vdW-DF2, r²SCAN+rVV10, optB88-vdW and RPBE. As the precursor lands, a ligand already lets go of much of its hold on the metal, so its binding includes that, and its first barriers aren't those of the whole molecule. Whether a search finds such a form is partly chance, and can make similar precursors' binding differ by over 2 eV. The precursor's carbon has no sink in the model's main runs, so any that stays shuts the face, and limits the growth by assumption. A lack of deposition by the precursor alone, or a window's upper end, is therefore no sign that it's stable. In the other limit, if its carbon can also become graphite with no barrier, which may be too easy, the precursor alone first goes on depositing at 450 °C in rev-vdW-DF2. Only bare C atoms and chains become graphite, so any other fragments can jam the face, and delay that by over 100 K."}, {"member": "IrF6", "note": "None up to 923 K in rev-vdW-DF2, r²SCAN+rVV10, optB88-vdW and RPBE."}, {"member": "IrH(CO)4", "note": "With shared crowding, 373 K. The precursor's carbon has no sink in the model's main runs, so any that stays shuts the face, and limits the growth by assumption. A lack of deposition by the precursor alone, or a window's upper end, is therefore no sign that it's stable. In the other limit, if its carbon can also become graphite with no barrier, which may be too easy, the precursor alone first goes on depositing at 75 °C in rev-vdW-DF2. Only bare C atoms and chains become graphite, so any other fragments can jam the face, and delay that by over 100 K.", "rev-vdW-DF2": 348.0, "r²SCAN+rVV10": 373.0, "optB88-vdW": 348.0, "RPBE": 348.0}, {"member": "IrH(PF3)4", "note": "None up to 923 K in rev-vdW-DF2 and RPBE.", "r²SCAN+rVV10": 373.0, "optB88-vdW": 448.0}], "agreement": {"margin": 25.0, "all methods but RPBE": {"on_each_member's_sign": {"agree": 11, "disagree": 0}, "on_each_pair's_order": {"agree": 39, "disagree": 2, "too_close_to_tell": 13}}, "all methods": {"on_each_member's_sign": {"agree": 11, "disagree": 0}, "on_each_pair's_order": {"agree": 36, "disagree": 2, "too_close_to_tell": 16}}, "rev-vdW-DF2 against optB88-vdW": {"on_each_member's_sign": {"agree": 10, "disagree": 0}, "on_each_pair's_order": {"agree": 37, "disagree": 1, "too_close_to_tell": 7}, "mean_difference": 15.0, "mean_absolute_difference_as_percent_of_the_mean_size": 3.8, "mean_absolute_difference_in_changes_between_members_as_percent_of_their_mean_size": 19.0}, "r²SCAN+rVV10 against optB88-vdW": {"on_each_member's_sign": {"agree": 10, "disagree": 0}, "on_each_pair's_order": {"agree": 33, "disagree": 1, "too_close_to_tell": 11}, "mean_difference": 17.5, "mean_absolute_difference_as_percent_of_the_mean_size": 9.0, "mean_absolute_difference_in_changes_between_members_as_percent_of_their_mean_size": 33.3}, "RPBE against optB88-vdW": {"on_each_member's_sign": {"agree": 6, "disagree": 0}, "on_each_pair's_order": {"agree": 5, "disagree": 0, "too_close_to_tell": 10}, "mean_difference": 45.8, "mean_absolute_difference_as_percent_of_the_mean_size": 10.5, "mean_absolute_difference_in_changes_between_members_as_percent_of_their_mean_size": 83.7}}}, {"quantity": "the lowest temperature at which one dose of the precursor by itself leaves a C atom a nm² in broken ligands, in K", "methods_and_checks": ["Our own mean-field simulations of thermal ALD on one face of the film, every 25 °C from 50 to 650 °C, with rate constants from plane-wave DFT: rev-vdW-DF2's structures and vibrations, and each functional's single points. Doses are 10 Pa of the precursor for 2 s and 100 Pa of each co-reactant for 10 s. optB88-vdW is close kin to rev-vdW-DF2, and RPBE has no dispersion, which can give a molecule a false barrier to landing. The model has only the film's own surface and buries free carbon only where a quantity says so, so it can miss the decomposition that ends a real window. It assumes that by-products never return, so that an uphill cycle can run, that a dose of Si or B limits itself, and that just one layer of a compound film can react in a cycle, and mixes freely. It also assumes that H and a co-reactant's own species don't crowd the precursor's, though in DFT's layers they do. Many windows rest on that, so a note gives rev-vdW-DF2's value with shared crowding where it differs. Each cycle has its own list of steps, whose choice can change a carbon-bearing precursor's growth hundreds of times, and decide whether there is any. A full layer can jam, since a step's products need their whole size in it, which can give a false lack of growth. Growth can be very sensitive to those sizes: making one residue 7% smaller cut one cycle's a hundredfold, and giving fragments that differ only in H their own sizes, in place of one, moved some onsets by over 200 K, in several functionals alike. Growth counts as the film's where it's near its composition, the precursor doesn't go on depositing with its residues, and no one foreign solid stays favoured, with over one atom a nm² of its foreign elements on the face, through all the doses (in unlimited growth, the precursor's) of the last cycle, or of most of the last ones where they swing. One usually is after some dose, so a real film may be impure. Growth doesn't count as self-limited where a longer dose of the precursor, or of a co-reactant with Al or Zn, was found to raise the deposit steeply, to several layers. All four functionals put every checked deposition from a halide, a carbonyl or RuO4 too far uphill, by about half of its enthalpy's mean size, so a lack of growth, or etching, may be false even where they agree. This model missed our pass mark against published processes (70% of each outcome right, and temperatures within 50 K, better than guessing their median and 75% in order). So did an earlier version, whose cases guided its changes. It ran at its own doses, on flat faces, and is fitted to no case, but wasn't built blind to any. Growth counted, self-limited or not, at any temperature that the paper tried, unless one foreign solid stayed favoured. The figures are rev-vdW-DF2's. Its new cases are too few for a pass. Of 6 processes that grew the metal, it grew it in 3, but all of those are just old cases with one more dose. In 6 that grew an oxide or a nitride, it grew no metal, but nothing else either. For 7 precursors, its temperatures of decomposition were a mean 219 K from the published ones (42% of the absolute temperature; +162 K with its sign), or 120 K (23%; +40 K) if their carbon can become graphite, against 85 K for guessing their median. Many of the published ones are only upper bounds, and one is disputed. On the old cases, which are no test of the changes, it grew the metal in 19 of the 24 that did (RPBE in 4, and rev-vdW-DF2 in 2 if every adsorbate crowds every other), and wrongly in 3 of the 11 that didn't. It was off by 78 K (16%; +58 K) in 18 lowest reported temperatures of growth, against 47 K for guessing, and by 267 K (50%; +255 K) in 8 of decomposition, or 126 K (24%; +37 K) with graphite, against 86 K. Temperatures outside 50 to 650 °C count as those ends, and without graphite 9 of the 15 precursors didn't decompose below 650 °C. Most of the processes that grew the metal burn the ligands of Ru, Rh or Ir, and none confirms the model's growth from a chloride, or of a silicide or an aluminide. The model also missed our pass mark on published processes for Co, Cu, Ni, Pt, W and four nitrides, with no silicide or aluminide among them. They were listed beforehand, but the model was then changed after runs on closely related cycles, and a few weren't calculated. In rev-vdW-DF2 it grew the metal in 13 of 15 that did (7 if every adsorbate crowds every other, and 4 in RPBE), though two of those were only a Cu precursor's own decomposition. The count stayed at 13 until more of nitrogen's steps were added, which made it 14, but that came after these results had been seen, so the gain is no test. It grew the metal in just 2 of 12 more that had been set aside as poorer tests. It grew a conducting nitride in 2 of 10 that did, and only from 450 °C. Of 28 that gave an oxide, another nitride or nothing, it wrongly grew the conductor in 11 (4 with that crowding), and nothing in 14. With O₂ or O₃ as the only co-reactant, all 12 processes of Co, Cu, Ni and W really gave oxides, but it gave the metal in 7. It was off by a mean 122 K (23% of the absolute temperature; +89 K with its sign) in 11 lowest reported temperatures of growth, most of all on the nitrides, against 79 K for guessing their median. In 11 temperatures of decomposition, many only bounds and none on Cu or Ni, it was off by 264 K (51%; +264 K), or 135 K (26%; +84 K) with graphite, against 66 K. Those figures count as 650 °C the 2 that didn't grow below that, and the 7 that didn't decompose (1 with graphite)."], "members": [{"member": "Ir(C2H4)2(acac)", "note": "None up to 923 K in RPBE. Perhaps lower in rev-vdW-DF2, r²SCAN+rVV10 and optB88-vdW. The precursor's carbon has no sink in the model's main runs, so any that stays shuts the face, and limits the growth by assumption. A lack of deposition by the precursor alone, or a window's upper end, is therefore no sign that it's stable. In the other limit, if its carbon can also become graphite with no barrier, which may be too easy, the precursor alone first goes on depositing at 150 °C in rev-vdW-DF2. Only bare C atoms and chains become graphite, so any other fragments can jam the face, and delay that by over 100 K."}, {"member": "Ir(C2H4)2Cp", "note": "None up to 923 K in RPBE. Perhaps lower in rev-vdW-DF2, r²SCAN+rVV10 and optB88-vdW. The precursor's carbon has no sink in the model's main runs, so any that stays shuts the face, and limits the growth by assumption. A lack of deposition by the precursor alone, or a window's upper end, is therefore no sign that it's stable. In the other limit, if its carbon can also become graphite with no barrier, which may be too easy, the precursor alone first goes on depositing at 400 °C in rev-vdW-DF2. Only bare C atoms and chains become graphite, so any other fragments can jam the face, and delay that by over 100 K."}, {"member": "Ir(CH2CHCH2)(CO)3", "note": "Perhaps lower in rev-vdW-DF2, r²SCAN+rVV10 and optB88-vdW. With shared crowding, 398 K. The precursor's carbon has no sink in the model's main runs, so any that stays shuts the face, and limits the growth by assumption. A lack of deposition by the precursor alone, or a window's upper end, is therefore no sign that it's stable. In the other limit, if its carbon can also become graphite with no barrier, which may be too easy, the precursor alone first goes on depositing at 75 °C in rev-vdW-DF2. Only bare C atoms and chains become graphite, so any other fragments can jam the face, and delay that by over 100 K.", "RPBE": 498.0}, {"member": "Ir(CH2CHCH2)3", "note": "None up to 923 K in RPBE. Perhaps lower in rev-vdW-DF2, r²SCAN+rVV10 and optB88-vdW. As the precursor lands, a ligand already lets go of much of its hold on the metal, so its binding includes that, and its first barriers aren't those of the whole molecule. Whether a search finds such a form is partly chance, and can make similar precursors' binding differ by over 2 eV. The precursor's carbon has no sink in the model's main runs, so any that stays shuts the face, and limits the growth by assumption. A lack of deposition by the precursor alone, or a window's upper end, is therefore no sign that it's stable. In the other limit, if its carbon can also become graphite with no barrier, which may be too easy, the precursor alone first goes on depositing at 200 °C in rev-vdW-DF2. Only bare C atoms and chains become graphite, so any other fragments can jam the face, and delay that by over 100 K."}, {"member": "Ir(CH2CHCHCH2)Cp", "note": "None up to 923 K in RPBE. Perhaps lower in rev-vdW-DF2, r²SCAN+rVV10 and optB88-vdW. The precursor's carbon has no sink in the model's main runs, so any that stays shuts the face, and limits the growth by assumption. A lack of deposition by the precursor alone, or a window's upper end, is therefore no sign that it's stable. In the other limit, if its carbon can also become graphite with no barrier, which may be too easy, the precursor alone first goes on depositing at 475 °C in rev-vdW-DF2. Only bare C atoms and chains become graphite, so any other fragments can jam the face, and delay that by over 100 K."}, {"member": "Ir(EtCp)(CO)2", "note": "Perhaps lower in rev-vdW-DF2, r²SCAN+rVV10 and optB88-vdW. At 575 °C in rev-vdW-DF2; 650 °C in r²SCAN+rVV10 the deposit rises in step with the precursor's dose, though the precursor alone deposits almost nothing. That run has only the shared steps, and may crowd the precursor's own O, N or Si differently, so either result may be false. As the precursor lands, a ligand already lets go of much of its hold on the metal, so its binding includes that, and its first barriers aren't those of the whole molecule. Whether a search finds such a form is partly chance, and can make similar precursors' binding differ by over 2 eV. The precursor's carbon has no sink in the model's main runs, so any that stays shuts the face, and limits the growth by assumption. A lack of deposition by the precursor alone, or a window's upper end, is therefore no sign that it's stable. In the other limit, if its carbon can also become graphite with no barrier, which may be too easy, the precursor alone first goes on depositing at 225 °C in rev-vdW-DF2. Only bare C atoms and chains become graphite, so any other fragments can jam the face, and delay that by over 100 K.", "RPBE": 523.0}, {"member": "Ir(EtCp)(chd)", "note": "None up to 923 K in RPBE. Perhaps lower in rev-vdW-DF2, r²SCAN+rVV10 and optB88-vdW. The precursor's carbon has no sink in the model's main runs, so any that stays shuts the face, and limits the growth by assumption. A lack of deposition by the precursor alone, or a window's upper end, is therefore no sign that it's stable. In the other limit, if its carbon can also become graphite with no barrier, which may be too easy, the precursor alone first goes on depositing at 350 °C in rev-vdW-DF2. Only bare C atoms and chains become graphite, so any other fragments can jam the face, and delay that by over 100 K."}, {"member": "Ir(EtCp)(cod)", "note": "None up to 923 K in RPBE. Perhaps lower in rev-vdW-DF2, r²SCAN+rVV10 and optB88-vdW. The precursor's carbon has no sink in the model's main runs, so any that stays shuts the face, and limits the growth by assumption. A lack of deposition by the precursor alone, or a window's upper end, is therefore no sign that it's stable. In the other limit, if its carbon can also become graphite with no barrier, which may be too easy, the precursor alone first goes on depositing at 350 °C in rev-vdW-DF2. Only bare C atoms and chains become graphite, so any other fragments can jam the face, and delay that by over 100 K."}, {"member": "Ir(Me-amd)(CO)2", "note": "Perhaps lower in rev-vdW-DF2, r²SCAN+rVV10 and optB88-vdW. The precursor's carbon has no sink in the model's main runs, so any that stays shuts the face, and limits the growth by assumption. A lack of deposition by the precursor alone, or a window's upper end, is therefore no sign that it's stable. In the other limit, if its carbon can also become graphite with no barrier, which may be too easy, the precursor alone first goes on depositing at 175 °C in rev-vdW-DF2. Only bare C atoms and chains become graphite, so any other fragments can jam the face, and delay that by over 100 K.", "RPBE": 448.0}, {"member": "Ir(MeCp)(chd)", "note": "None up to 923 K in RPBE. Perhaps lower in rev-vdW-DF2, r²SCAN+rVV10 and optB88-vdW. The precursor's carbon has no sink in the model's main runs, so any that stays shuts the face, and limits the growth by assumption. A lack of deposition by the precursor alone, or a window's upper end, is therefore no sign that it's stable. In the other limit, if its carbon can also become graphite with no barrier, which may be too easy, the precursor alone first goes on depositing at 425 °C in rev-vdW-DF2. Only bare C atoms and chains become graphite, so any other fragments can jam the face, and delay that by over 100 K."}, {"member": "Ir(MeCp)(cod)", "note": "None up to 923 K in RPBE. Perhaps lower in rev-vdW-DF2, r²SCAN+rVV10 and optB88-vdW. The precursor's carbon has no sink in the model's main runs, so any that stays shuts the face, and limits the growth by assumption. A lack of deposition by the precursor alone, or a window's upper end, is therefore no sign that it's stable. In the other limit, if its carbon can also become graphite with no barrier, which may be too easy, the precursor alone first goes on depositing at 400 °C in rev-vdW-DF2. Only bare C atoms and chains become graphite, so any other fragments can jam the face, and delay that by over 100 K."}, {"member": "Ir(acac)(CO)2", "note": "None up to 923 K in RPBE. Perhaps lower in rev-vdW-DF2, r²SCAN+rVV10 and optB88-vdW. The precursor's carbon has no sink in the model's main runs, so any that stays shuts the face, and limits the growth by assumption. A lack of deposition by the precursor alone, or a window's upper end, is therefore no sign that it's stable. In the other limit, if its carbon can also become graphite with no barrier, which may be too easy, the precursor alone first goes on depositing at 175 °C in rev-vdW-DF2. Only bare C atoms and chains become graphite, so any other fragments can jam the face, and delay that by over 100 K."}, {"member": "Ir(acac)3", "note": "None up to 923 K in RPBE. Perhaps lower in rev-vdW-DF2, r²SCAN+rVV10 and optB88-vdW. The precursor's carbon has no sink in the model's main runs, so any that stays shuts the face, and limits the growth by assumption. A lack of deposition by the precursor alone, or a window's upper end, is therefore no sign that it's stable. In the other limit, if its carbon can also become graphite with no barrier, which may be too easy, the precursor alone first goes on depositing at 225 °C in rev-vdW-DF2. Only bare C atoms and chains become graphite, so any other fragments can jam the face, and delay that by over 100 K."}, {"member": "Ir(cod)Cp", "note": "None up to 923 K in RPBE. Perhaps lower in rev-vdW-DF2, r²SCAN+rVV10 and optB88-vdW. The precursor's carbon has no sink in the model's main runs, so any that stays shuts the face, and limits the growth by assumption. A lack of deposition by the precursor alone, or a window's upper end, is therefore no sign that it's stable. In the other limit, if its carbon can also become graphite with no barrier, which may be too easy, the precursor alone first goes on depositing at 450 °C in rev-vdW-DF2. Only bare C atoms and chains become graphite, so any other fragments can jam the face, and delay that by over 100 K."}, {"member": "Ir(hfac)(CO)2", "note": "None up to 923 K in RPBE. Perhaps lower in rev-vdW-DF2, r²SCAN+rVV10 and optB88-vdW. The precursor's carbon has no sink in the model's main runs, so any that stays shuts the face, and limits the growth by assumption. A lack of deposition by the precursor alone, or a window's upper end, is therefore no sign that it's stable. In the other limit, if its carbon can also become graphite with no barrier, which may be too easy, the precursor alone still stops up to 650 °C in rev-vdW-DF2. Other residues, or fragments that don't reach bare C, can still shut the face, so that is no sign of stability either."}, {"member": "IrCl(CO)3", "note": "None up to 923 K in rev-vdW-DF2, r²SCAN+rVV10, optB88-vdW and RPBE. The precursor's carbon has no sink in the model's main runs, so any that stays shuts the face, and limits the growth by assumption. A lack of deposition by the precursor alone, or a window's upper end, is therefore no sign that it's stable. In the other limit, if its carbon can also become graphite with no barrier, which may be too easy, the precursor alone first goes on depositing at 200 °C in rev-vdW-DF2. Only bare C atoms and chains become graphite, so any other fragments can jam the face, and delay that by over 100 K. IrCl3 (which is assumed to be as volatile as IrI3) leaves as fast as its vapour pressure in the model allows at 525 to 600 °C in rev-vdW-DF2; 575 to 650 °C in r²SCAN+rVV10; 550 to 650 °C in optB88-vdW. That rate is an upper bound, and the pressure can be several powers of ten off, so any etching, onset or end of growth there is unsure."}, {"member": "IrCp(CO)2", "note": "Perhaps lower in rev-vdW-DF2, r²SCAN+rVV10 and optB88-vdW. With shared crowding, 373 K. As the precursor lands, a ligand already lets go of much of its hold on the metal, so its binding includes that, and its first barriers aren't those of the whole molecule. Whether a search finds such a form is partly chance, and can make similar precursors' binding differ by over 2 eV. The precursor's carbon has no sink in the model's main runs, so any that stays shuts the face, and limits the growth by assumption. A lack of deposition by the precursor alone, or a window's upper end, is therefore no sign that it's stable. In the other limit, if its carbon can also become graphite with no barrier, which may be too easy, the precursor alone first goes on depositing at 450 °C in rev-vdW-DF2. Only bare C atoms and chains become graphite, so any other fragments can jam the face, and delay that by over 100 K.", "RPBE": 598.0}, {"member": "IrH(CO)4", "note": "None up to 923 K in rev-vdW-DF2, r²SCAN+rVV10, optB88-vdW and RPBE. The precursor's carbon has no sink in the model's main runs, so any that stays shuts the face, and limits the growth by assumption. A lack of deposition by the precursor alone, or a window's upper end, is therefore no sign that it's stable. In the other limit, if its carbon can also become graphite with no barrier, which may be too easy, the precursor alone first goes on depositing at 75 °C in rev-vdW-DF2. Only bare C atoms and chains become graphite, so any other fragments can jam the face, and delay that by over 100 K."}]}, {"quantity": "the lowest temperature at which the precursor by itself goes on depositing if its carbon can also become graphite with no barrier, in K", "methods_and_checks": ["Our own mean-field simulations of thermal ALD on one face of the film, every 25 °C from 50 to 650 °C, with rate constants from plane-wave DFT: rev-vdW-DF2's structures and vibrations, and each functional's single points. Doses are 10 Pa of the precursor for 2 s and 100 Pa of each co-reactant for 10 s. optB88-vdW is close kin to rev-vdW-DF2, and RPBE has no dispersion, which can give a molecule a false barrier to landing. The model has only the film's own surface and buries free carbon only where a quantity says so, so it can miss the decomposition that ends a real window. It assumes that by-products never return, so that an uphill cycle can run, that a dose of Si or B limits itself, and that just one layer of a compound film can react in a cycle, and mixes freely. It also assumes that H and a co-reactant's own species don't crowd the precursor's, though in DFT's layers they do. Many windows rest on that, so a note gives rev-vdW-DF2's value with shared crowding where it differs. Each cycle has its own list of steps, whose choice can change a carbon-bearing precursor's growth hundreds of times, and decide whether there is any. A full layer can jam, since a step's products need their whole size in it, which can give a false lack of growth. Growth can be very sensitive to those sizes: making one residue 7% smaller cut one cycle's a hundredfold, and giving fragments that differ only in H their own sizes, in place of one, moved some onsets by over 200 K, in several functionals alike. Growth counts as the film's where it's near its composition, the precursor doesn't go on depositing with its residues, and no one foreign solid stays favoured, with over one atom a nm² of its foreign elements on the face, through all the doses (in unlimited growth, the precursor's) of the last cycle, or of most of the last ones where they swing. One usually is after some dose, so a real film may be impure. Growth doesn't count as self-limited where a longer dose of the precursor, or of a co-reactant with Al or Zn, was found to raise the deposit steeply, to several layers. All four functionals put every checked deposition from a halide, a carbonyl or RuO4 too far uphill, by about half of its enthalpy's mean size, so a lack of growth, or etching, may be false even where they agree. This model missed our pass mark against published processes (70% of each outcome right, and temperatures within 50 K, better than guessing their median and 75% in order). So did an earlier version, whose cases guided its changes. It ran at its own doses, on flat faces, and is fitted to no case, but wasn't built blind to any. Growth counted, self-limited or not, at any temperature that the paper tried, unless one foreign solid stayed favoured. The figures are rev-vdW-DF2's. Its new cases are too few for a pass. Of 6 processes that grew the metal, it grew it in 3, but all of those are just old cases with one more dose. In 6 that grew an oxide or a nitride, it grew no metal, but nothing else either. For 7 precursors, its temperatures of decomposition were a mean 219 K from the published ones (42% of the absolute temperature; +162 K with its sign), or 120 K (23%; +40 K) if their carbon can become graphite, against 85 K for guessing their median. Many of the published ones are only upper bounds, and one is disputed. On the old cases, which are no test of the changes, it grew the metal in 19 of the 24 that did (RPBE in 4, and rev-vdW-DF2 in 2 if every adsorbate crowds every other), and wrongly in 3 of the 11 that didn't. It was off by 78 K (16%; +58 K) in 18 lowest reported temperatures of growth, against 47 K for guessing, and by 267 K (50%; +255 K) in 8 of decomposition, or 126 K (24%; +37 K) with graphite, against 86 K. Temperatures outside 50 to 650 °C count as those ends, and without graphite 9 of the 15 precursors didn't decompose below 650 °C. Most of the processes that grew the metal burn the ligands of Ru, Rh or Ir, and none confirms the model's growth from a chloride, or of a silicide or an aluminide. The model also missed our pass mark on published processes for Co, Cu, Ni, Pt, W and four nitrides, with no silicide or aluminide among them. They were listed beforehand, but the model was then changed after runs on closely related cycles, and a few weren't calculated. In rev-vdW-DF2 it grew the metal in 13 of 15 that did (7 if every adsorbate crowds every other, and 4 in RPBE), though two of those were only a Cu precursor's own decomposition. The count stayed at 13 until more of nitrogen's steps were added, which made it 14, but that came after these results had been seen, so the gain is no test. It grew the metal in just 2 of 12 more that had been set aside as poorer tests. It grew a conducting nitride in 2 of 10 that did, and only from 450 °C. Of 28 that gave an oxide, another nitride or nothing, it wrongly grew the conductor in 11 (4 with that crowding), and nothing in 14. With O₂ or O₃ as the only co-reactant, all 12 processes of Co, Cu, Ni and W really gave oxides, but it gave the metal in 7. It was off by a mean 122 K (23% of the absolute temperature; +89 K with its sign) in 11 lowest reported temperatures of growth, most of all on the nitrides, against 79 K for guessing their median. In 11 temperatures of decomposition, many only bounds and none on Cu or Ni, it was off by 264 K (51%; +264 K), or 135 K (26%; +84 K) with graphite, against 66 K. Those figures count as 650 °C the 2 that didn't grow below that, and the 7 that didn't decompose (1 with graphite)."], "members": [{"member": "Ir(C2H4)2(acac)", "note": "No temperature can be given in RPBE. With shared crowding, 448 K. The precursor's carbon has no sink in the model's main runs, so any that stays shuts the face, and limits the growth by assumption. A lack of deposition by the precursor alone, or a window's upper end, is therefore no sign that it's stable. In the other limit, if its carbon can also become graphite with no barrier, which may be too easy, the precursor alone first goes on depositing at 150 °C in rev-vdW-DF2. Only bare C atoms and chains become graphite, so any other fragments can jam the face, and delay that by over 100 K.", "rev-vdW-DF2": 423.0, "r²SCAN+rVV10": 473.0, "optB88-vdW": 423.0}, {"member": "Ir(C2H4)2Cp", "note": "No temperature can be given in RPBE. The precursor's carbon has no sink in the model's main runs, so any that stays shuts the face, and limits the growth by assumption. A lack of deposition by the precursor alone, or a window's upper end, is therefore no sign that it's stable. In the other limit, if its carbon can also become graphite with no barrier, which may be too easy, the precursor alone first goes on depositing at 400 °C in rev-vdW-DF2. Only bare C atoms and chains become graphite, so any other fragments can jam the face, and delay that by over 100 K.", "rev-vdW-DF2": 673.0, "r²SCAN+rVV10": 698.0, "optB88-vdW": 673.0}, {"member": "Ir(CH2CHCH2)(CO)3", "note": "With shared crowding, 373 K. The precursor's carbon has no sink in the model's main runs, so any that stays shuts the face, and limits the growth by assumption. A lack of deposition by the precursor alone, or a window's upper end, is therefore no sign that it's stable. In the other limit, if its carbon can also become graphite with no barrier, which may be too easy, the precursor alone first goes on depositing at 75 °C in rev-vdW-DF2. Only bare C atoms and chains become graphite, so any other fragments can jam the face, and delay that by over 100 K.", "rev-vdW-DF2": 348.0, "r²SCAN+rVV10": 373.0, "optB88-vdW": 348.0, "RPBE": 473.0}, {"member": "Ir(CH2CHCH2)3", "note": "No temperature can be given in RPBE. As the precursor lands, a ligand already lets go of much of its hold on the metal, so its binding includes that, and its first barriers aren't those of the whole molecule. Whether a search finds such a form is partly chance, and can make similar precursors' binding differ by over 2 eV. The precursor's carbon has no sink in the model's main runs, so any that stays shuts the face, and limits the growth by assumption. A lack of deposition by the precursor alone, or a window's upper end, is therefore no sign that it's stable. In the other limit, if its carbon can also become graphite with no barrier, which may be too easy, the precursor alone first goes on depositing at 200 °C in rev-vdW-DF2. Only bare C atoms and chains become graphite, so any other fragments can jam the face, and delay that by over 100 K.", "rev-vdW-DF2": 473.0, "r²SCAN+rVV10": 523.0, "optB88-vdW": 473.0}, {"member": "Ir(CH2CHCHCH2)Cp", "note": "No temperature can be given in RPBE. With shared crowding, 723 K. The precursor's carbon has no sink in the model's main runs, so any that stays shuts the face, and limits the growth by assumption. A lack of deposition by the precursor alone, or a window's upper end, is therefore no sign that it's stable. In the other limit, if its carbon can also become graphite with no barrier, which may be too easy, the precursor alone first goes on depositing at 475 °C in rev-vdW-DF2. Only bare C atoms and chains become graphite, so any other fragments can jam the face, and delay that by over 100 K.", "rev-vdW-DF2": 748.0, "r²SCAN+rVV10": 773.0, "optB88-vdW": 748.0}, {"member": "Ir(EtCp)(CO)2", "note": "With shared crowding, 373 K. At 575 °C in rev-vdW-DF2; 650 °C in r²SCAN+rVV10 the deposit rises in step with the precursor's dose, though the precursor alone deposits almost nothing. That run has only the shared steps, and may crowd the precursor's own O, N or Si differently, so either result may be false. As the precursor lands, a ligand already lets go of much of its hold on the metal, so its binding includes that, and its first barriers aren't those of the whole molecule. Whether a search finds such a form is partly chance, and can make similar precursors' binding differ by over 2 eV. The precursor's carbon has no sink in the model's main runs, so any that stays shuts the face, and limits the growth by assumption. A lack of deposition by the precursor alone, or a window's upper end, is therefore no sign that it's stable. In the other limit, if its carbon can also become graphite with no barrier, which may be too easy, the precursor alone first goes on depositing at 225 °C in rev-vdW-DF2. Only bare C atoms and chains become graphite, so any other fragments can jam the face, and delay that by over 100 K.", "rev-vdW-DF2": 498.0, "r²SCAN+rVV10": 573.0, "optB88-vdW": 473.0, "RPBE": 598.0}, {"member": "Ir(EtCp)(chd)", "note": "No temperature can be given in RPBE. The precursor's carbon has no sink in the model's main runs, so any that stays shuts the face, and limits the growth by assumption. A lack of deposition by the precursor alone, or a window's upper end, is therefore no sign that it's stable. In the other limit, if its carbon can also become graphite with no barrier, which may be too easy, the precursor alone first goes on depositing at 350 °C in rev-vdW-DF2. Only bare C atoms and chains become graphite, so any other fragments can jam the face, and delay that by over 100 K.", "rev-vdW-DF2": 623.0, "r²SCAN+rVV10": 673.0, "optB88-vdW": 623.0}, {"member": "Ir(EtCp)(cod)", "note": "No temperature can be given in RPBE. The precursor's carbon has no sink in the model's main runs, so any that stays shuts the face, and limits the growth by assumption. A lack of deposition by the precursor alone, or a window's upper end, is therefore no sign that it's stable. In the other limit, if its carbon can also become graphite with no barrier, which may be too easy, the precursor alone first goes on depositing at 350 °C in rev-vdW-DF2. Only bare C atoms and chains become graphite, so any other fragments can jam the face, and delay that by over 100 K.", "rev-vdW-DF2": 623.0, "r²SCAN+rVV10": 698.0, "optB88-vdW": 623.0}, {"member": "Ir(Me-amd)(CO)2", "note": "With shared crowding, 398 K. The precursor's carbon has no sink in the model's main runs, so any that stays shuts the face, and limits the growth by assumption. A lack of deposition by the precursor alone, or a window's upper end, is therefore no sign that it's stable. In the other limit, if its carbon can also become graphite with no barrier, which may be too easy, the precursor alone first goes on depositing at 175 °C in rev-vdW-DF2. Only bare C atoms and chains become graphite, so any other fragments can jam the face, and delay that by over 100 K.", "rev-vdW-DF2": 448.0, "r²SCAN+rVV10": 498.0, "optB88-vdW": 448.0, "RPBE": 473.0}, {"member": "Ir(MeCp)(chd)", "note": "No temperature can be given in RPBE. With shared crowding, 673 K. The precursor's carbon has no sink in the model's main runs, so any that stays shuts the face, and limits the growth by assumption. A lack of deposition by the precursor alone, or a window's upper end, is therefore no sign that it's stable. In the other limit, if its carbon can also become graphite with no barrier, which may be too easy, the precursor alone first goes on depositing at 425 °C in rev-vdW-DF2. Only bare C atoms and chains become graphite, so any other fragments can jam the face, and delay that by over 100 K.", "rev-vdW-DF2": 698.0, "r²SCAN+rVV10": 748.0, "optB88-vdW": 673.0}, {"member": "Ir(MeCp)(cod)", "note": "No temperature can be given in RPBE. With shared crowding, 648 K. The precursor's carbon has no sink in the model's main runs, so any that stays shuts the face, and limits the growth by assumption. A lack of deposition by the precursor alone, or a window's upper end, is therefore no sign that it's stable. In the other limit, if its carbon can also become graphite with no barrier, which may be too easy, the precursor alone first goes on depositing at 400 °C in rev-vdW-DF2. Only bare C atoms and chains become graphite, so any other fragments can jam the face, and delay that by over 100 K.", "rev-vdW-DF2": 673.0, "r²SCAN+rVV10": 673.0, "optB88-vdW": 773.0}, {"member": "Ir(acac)(CO)2", "note": "The precursor's carbon has no sink in the model's main runs, so any that stays shuts the face, and limits the growth by assumption. A lack of deposition by the precursor alone, or a window's upper end, is therefore no sign that it's stable. In the other limit, if its carbon can also become graphite with no barrier, which may be too easy, the precursor alone first goes on depositing at 175 °C in rev-vdW-DF2. Only bare C atoms and chains become graphite, so any other fragments can jam the face, and delay that by over 100 K.", "rev-vdW-DF2": 448.0, "r²SCAN+rVV10": 473.0, "optB88-vdW": 448.0, "RPBE": 523.0}, {"member": "Ir(acac)3", "note": "No temperature can be given in RPBE. The precursor's carbon has no sink in the model's main runs, so any that stays shuts the face, and limits the growth by assumption. A lack of deposition by the precursor alone, or a window's upper end, is therefore no sign that it's stable. In the other limit, if its carbon can also become graphite with no barrier, which may be too easy, the precursor alone first goes on depositing at 225 °C in rev-vdW-DF2. Only bare C atoms and chains become graphite, so any other fragments can jam the face, and delay that by over 100 K.", "rev-vdW-DF2": 498.0, "r²SCAN+rVV10": 548.0, "optB88-vdW": 498.0}, {"member": "Ir(cod)Cp", "note": "No temperature can be given in RPBE. With shared crowding, 698 K. The precursor's carbon has no sink in the model's main runs, so any that stays shuts the face, and limits the growth by assumption. A lack of deposition by the precursor alone, or a window's upper end, is therefore no sign that it's stable. In the other limit, if its carbon can also become graphite with no barrier, which may be too easy, the precursor alone first goes on depositing at 450 °C in rev-vdW-DF2. Only bare C atoms and chains become graphite, so any other fragments can jam the face, and delay that by over 100 K.", "rev-vdW-DF2": 723.0, "r²SCAN+rVV10": 773.0, "optB88-vdW": 748.0}, {"member": "Ir(hfac)(CO)2", "note": "No temperature can be given in rev-vdW-DF2, r²SCAN+rVV10, optB88-vdW and RPBE. The precursor's carbon has no sink in the model's main runs, so any that stays shuts the face, and limits the growth by assumption. A lack of deposition by the precursor alone, or a window's upper end, is therefore no sign that it's stable. In the other limit, if its carbon can also become graphite with no barrier, which may be too easy, the precursor alone still stops up to 650 °C in rev-vdW-DF2. Other residues, or fragments that don't reach bare C, can still shut the face, so that is no sign of stability either."}, {"member": "IrCl(CO)3", "note": "The precursor's carbon has no sink in the model's main runs, so any that stays shuts the face, and limits the growth by assumption. A lack of deposition by the precursor alone, or a window's upper end, is therefore no sign that it's stable. In the other limit, if its carbon can also become graphite with no barrier, which may be too easy, the precursor alone first goes on depositing at 200 °C in rev-vdW-DF2. Only bare C atoms and chains become graphite, so any other fragments can jam the face, and delay that by over 100 K. IrCl3 (which is assumed to be as volatile as IrI3) leaves as fast as its vapour pressure in the model allows at 525 to 600 °C in rev-vdW-DF2; 575 to 650 °C in r²SCAN+rVV10; 550 to 650 °C in optB88-vdW. That rate is an upper bound, and the pressure can be several powers of ten off, so any etching, onset or end of growth there is unsure.", "rev-vdW-DF2": 473.0, "r²SCAN+rVV10": 523.0, "optB88-vdW": 498.0, "RPBE": 498.0}, {"member": "IrCp(CO)2", "note": "As the precursor lands, a ligand already lets go of much of its hold on the metal, so its binding includes that, and its first barriers aren't those of the whole molecule. Whether a search finds such a form is partly chance, and can make similar precursors' binding differ by over 2 eV. The precursor's carbon has no sink in the model's main runs, so any that stays shuts the face, and limits the growth by assumption. A lack of deposition by the precursor alone, or a window's upper end, is therefore no sign that it's stable. In the other limit, if its carbon can also become graphite with no barrier, which may be too easy, the precursor alone first goes on depositing at 450 °C in rev-vdW-DF2. Only bare C atoms and chains become graphite, so any other fragments can jam the face, and delay that by over 100 K.", "rev-vdW-DF2": 723.0, "r²SCAN+rVV10": 748.0, "optB88-vdW": 723.0, "RPBE": 673.0}, {"member": "IrH(CO)4", "note": "With shared crowding, 373 K. The precursor's carbon has no sink in the model's main runs, so any that stays shuts the face, and limits the growth by assumption. A lack of deposition by the precursor alone, or a window's upper end, is therefore no sign that it's stable. In the other limit, if its carbon can also become graphite with no barrier, which may be too easy, the precursor alone first goes on depositing at 75 °C in rev-vdW-DF2. Only bare C atoms and chains become graphite, so any other fragments can jam the face, and delay that by over 100 K.", "rev-vdW-DF2": 348.0, "r²SCAN+rVV10": 373.0, "optB88-vdW": 348.0, "RPBE": 348.0}], "agreement": {"margin": 25.0, "all methods but RPBE": {"on_each_member's_sign": {"agree": 17, "disagree": 0}, "on_each_pair's_order": {"agree": 103, "disagree": 2, "too_close_to_tell": 31}}, "all methods": {"on_each_member's_sign": {"agree": 17, "disagree": 0}, "on_each_pair's_order": {"agree": 101, "disagree": 2, "too_close_to_tell": 33}}, "r²SCAN+rVV10 against rev-vdW-DF2": {"on_each_member's_sign": {"agree": 17, "disagree": 0}, "on_each_pair's_order": {"agree": 108, "disagree": 0, "too_close_to_tell": 28}, "mean_difference": 41.2, "mean_absolute_difference_as_percent_of_the_mean_size": 7.4, "mean_absolute_difference_in_changes_between_members_as_percent_of_their_mean_size": 13.4}, "optB88-vdW against rev-vdW-DF2": {"on_each_member's_sign": {"agree": 17, "disagree": 0}, "on_each_pair's_order": {"agree": 108, "disagree": 1, "too_close_to_tell": 27}, "mean_difference": 5.88, "mean_absolute_difference_as_percent_of_the_mean_size": 2.1, "mean_absolute_difference_in_changes_between_members_as_percent_of_their_mean_size": 13.9}, "RPBE against rev-vdW-DF2": {"on_each_member's_sign": {"agree": 7, "disagree": 0}, "on_each_pair's_order": {"agree": 14, "disagree": 0, "too_close_to_tell": 7}, "mean_difference": 42.9, "mean_absolute_difference_as_percent_of_the_mean_size": 12.2, "mean_absolute_difference_in_changes_between_members_as_percent_of_their_mean_size": 53.4}}}, {"quantity": "the width of the film's window of self-limited growth up to 400 °C, in K (25 for each temperature in it)", "methods_and_checks": ["Our own mean-field simulations of thermal ALD on one face of the film, every 25 °C from 50 to 650 °C, with rate constants from plane-wave DFT: rev-vdW-DF2's structures and vibrations, and each functional's single points. Doses are 10 Pa of the precursor for 2 s and 100 Pa of each co-reactant for 10 s. optB88-vdW is close kin to rev-vdW-DF2, and RPBE has no dispersion, which can give a molecule a false barrier to landing. The model has only the film's own surface and buries free carbon only where a quantity says so, so it can miss the decomposition that ends a real window. It assumes that by-products never return, so that an uphill cycle can run, that a dose of Si or B limits itself, and that just one layer of a compound film can react in a cycle, and mixes freely. It also assumes that H and a co-reactant's own species don't crowd the precursor's, though in DFT's layers they do. Many windows rest on that, so a note gives rev-vdW-DF2's value with shared crowding where it differs. Each cycle has its own list of steps, whose choice can change a carbon-bearing precursor's growth hundreds of times, and decide whether there is any. A full layer can jam, since a step's products need their whole size in it, which can give a false lack of growth. Growth can be very sensitive to those sizes: making one residue 7% smaller cut one cycle's a hundredfold, and giving fragments that differ only in H their own sizes, in place of one, moved some onsets by over 200 K, in several functionals alike. Growth counts as the film's where it's near its composition, the precursor doesn't go on depositing with its residues, and no one foreign solid stays favoured, with over one atom a nm² of its foreign elements on the face, through all the doses (in unlimited growth, the precursor's) of the last cycle, or of most of the last ones where they swing. One usually is after some dose, so a real film may be impure. Growth doesn't count as self-limited where a longer dose of the precursor, or of a co-reactant with Al or Zn, was found to raise the deposit steeply, to several layers. All four functionals put every checked deposition from a halide, a carbonyl or RuO4 too far uphill, by about half of its enthalpy's mean size, so a lack of growth, or etching, may be false even where they agree. This model missed our pass mark against published processes (70% of each outcome right, and temperatures within 50 K, better than guessing their median and 75% in order). So did an earlier version, whose cases guided its changes. It ran at its own doses, on flat faces, and is fitted to no case, but wasn't built blind to any. Growth counted, self-limited or not, at any temperature that the paper tried, unless one foreign solid stayed favoured. The figures are rev-vdW-DF2's. Its new cases are too few for a pass. Of 6 processes that grew the metal, it grew it in 3, but all of those are just old cases with one more dose. In 6 that grew an oxide or a nitride, it grew no metal, but nothing else either. For 7 precursors, its temperatures of decomposition were a mean 219 K from the published ones (42% of the absolute temperature; +162 K with its sign), or 120 K (23%; +40 K) if their carbon can become graphite, against 85 K for guessing their median. Many of the published ones are only upper bounds, and one is disputed. On the old cases, which are no test of the changes, it grew the metal in 19 of the 24 that did (RPBE in 4, and rev-vdW-DF2 in 2 if every adsorbate crowds every other), and wrongly in 3 of the 11 that didn't. It was off by 78 K (16%; +58 K) in 18 lowest reported temperatures of growth, against 47 K for guessing, and by 267 K (50%; +255 K) in 8 of decomposition, or 126 K (24%; +37 K) with graphite, against 86 K. Temperatures outside 50 to 650 °C count as those ends, and without graphite 9 of the 15 precursors didn't decompose below 650 °C. Most of the processes that grew the metal burn the ligands of Ru, Rh or Ir, and none confirms the model's growth from a chloride, or of a silicide or an aluminide. The model also missed our pass mark on published processes for Co, Cu, Ni, Pt, W and four nitrides, with no silicide or aluminide among them. They were listed beforehand, but the model was then changed after runs on closely related cycles, and a few weren't calculated. In rev-vdW-DF2 it grew the metal in 13 of 15 that did (7 if every adsorbate crowds every other, and 4 in RPBE), though two of those were only a Cu precursor's own decomposition. The count stayed at 13 until more of nitrogen's steps were added, which made it 14, but that came after these results had been seen, so the gain is no test. It grew the metal in just 2 of 12 more that had been set aside as poorer tests. It grew a conducting nitride in 2 of 10 that did, and only from 450 °C. Of 28 that gave an oxide, another nitride or nothing, it wrongly grew the conductor in 11 (4 with that crowding), and nothing in 14. With O₂ or O₃ as the only co-reactant, all 12 processes of Co, Cu, Ni and W really gave oxides, but it gave the metal in 7. It was off by a mean 122 K (23% of the absolute temperature; +89 K with its sign) in 11 lowest reported temperatures of growth, most of all on the nitrides, against 79 K for guessing their median. In 11 temperatures of decomposition, many only bounds and none on Cu or Ni, it was off by 264 K (51%; +264 K), or 135 K (26%; +84 K) with graphite, against 66 K. Those figures count as 650 °C the 2 that didn't grow below that, and the 7 that didn't decompose (1 with graphite)."], "members": [{"member": "Ir(C2H4)2(acac)", "note": "The precursor's carbon has no sink in the model's main runs, so any that stays shuts the face, and limits the growth by assumption. A lack of deposition by the precursor alone, or a window's upper end, is therefore no sign that it's stable. In the other limit, if its carbon can also become graphite with no barrier, which may be too easy, the precursor alone first goes on depositing at 150 °C in rev-vdW-DF2. Only bare C atoms and chains become graphite, so any other fragments can jam the face, and delay that by over 100 K.", "rev-vdW-DF2": 0.0, "r²SCAN+rVV10": 0.0, "optB88-vdW": 0.0, "RPBE": 0.0}, {"member": "Ir(C2H4)2Cp", "note": "The precursor's carbon has no sink in the model's main runs, so any that stays shuts the face, and limits the growth by assumption. A lack of deposition by the precursor alone, or a window's upper end, is therefore no sign that it's stable. In the other limit, if its carbon can also become graphite with no barrier, which may be too easy, the precursor alone first goes on depositing at 400 °C in rev-vdW-DF2. Only bare C atoms and chains become graphite, so any other fragments can jam the face, and delay that by over 100 K.", "rev-vdW-DF2": 0.0, "r²SCAN+rVV10": 0.0, "optB88-vdW": 0.0, "RPBE": 0.0}, {"member": "Ir(CH2CHCH2)(CO)3", "note": "The precursor's carbon has no sink in the model's main runs, so any that stays shuts the face, and limits the growth by assumption. A lack of deposition by the precursor alone, or a window's upper end, is therefore no sign that it's stable. In the other limit, if its carbon can also become graphite with no barrier, which may be too easy, the precursor alone first goes on depositing at 75 °C in rev-vdW-DF2. Only bare C atoms and chains become graphite, so any other fragments can jam the face, and delay that by over 100 K. Only thresholds tell the two apart, so it may still rise in step with the dose. At 250 °C in r²SCAN+rVV10; 175 °C in RPBE the cycles don't settle, but swing, and their mean is given. Such swings need the model's uniform layer, and may not be real.", "rev-vdW-DF2": 0.0, "r²SCAN+rVV10": 0.0, "optB88-vdW": 0.0, "RPBE": 0.0}, {"member": "Ir(CH2CHCH2)3", "note": "As the precursor lands, a ligand already lets go of much of its hold on the metal, so its binding includes that, and its first barriers aren't those of the whole molecule. Whether a search finds such a form is partly chance, and can make similar precursors' binding differ by over 2 eV. The precursor's carbon has no sink in the model's main runs, so any that stays shuts the face, and limits the growth by assumption. A lack of deposition by the precursor alone, or a window's upper end, is therefore no sign that it's stable. In the other limit, if its carbon can also become graphite with no barrier, which may be too easy, the precursor alone first goes on depositing at 200 °C in rev-vdW-DF2. Only bare C atoms and chains become graphite, so any other fragments can jam the face, and delay that by over 100 K.", "rev-vdW-DF2": 0.0, "r²SCAN+rVV10": 0.0, "optB88-vdW": 0.0, "RPBE": 0.0}, {"member": "Ir(CH2CHCHCH2)Cp", "note": "The precursor's carbon has no sink in the model's main runs, so any that stays shuts the face, and limits the growth by assumption. A lack of deposition by the precursor alone, or a window's upper end, is therefore no sign that it's stable. In the other limit, if its carbon can also become graphite with no barrier, which may be too easy, the precursor alone first goes on depositing at 475 °C in rev-vdW-DF2. Only bare C atoms and chains become graphite, so any other fragments can jam the face, and delay that by over 100 K.", "rev-vdW-DF2": 0.0, "r²SCAN+rVV10": 0.0, "optB88-vdW": 0.0, "RPBE": 0.0}, {"member": "Ir(EtCp)(CO)2", "note": "At 575 °C in rev-vdW-DF2; 650 °C in r²SCAN+rVV10 the deposit rises in step with the precursor's dose, though the precursor alone deposits almost nothing. That run has only the shared steps, and may crowd the precursor's own O, N or Si differently, so either result may be false. As the precursor lands, a ligand already lets go of much of its hold on the metal, so its binding includes that, and its first barriers aren't those of the whole molecule. Whether a search finds such a form is partly chance, and can make similar precursors' binding differ by over 2 eV. The precursor's carbon has no sink in the model's main runs, so any that stays shuts the face, and limits the growth by assumption. A lack of deposition by the precursor alone, or a window's upper end, is therefore no sign that it's stable. In the other limit, if its carbon can also become graphite with no barrier, which may be too easy, the precursor alone first goes on depositing at 225 °C in rev-vdW-DF2. Only bare C atoms and chains become graphite, so any other fragments can jam the face, and delay that by over 100 K. Growth counts as self-limited at 275 to 325 °C in rev-vdW-DF2; 325 to 375 °C in optB88-vdW, though it's unlimited at a lower temperature. Only thresholds tell the two apart, so it may still rise in step with the dose. ", "rev-vdW-DF2": 0.0, "r²SCAN+rVV10": 0.0, "optB88-vdW": 0.0, "RPBE": 0.0}, {"member": "Ir(EtCp)(chd)", "note": "The precursor's carbon has no sink in the model's main runs, so any that stays shuts the face, and limits the growth by assumption. A lack of deposition by the precursor alone, or a window's upper end, is therefore no sign that it's stable. In the other limit, if its carbon can also become graphite with no barrier, which may be too easy, the precursor alone first goes on depositing at 350 °C in rev-vdW-DF2. Only bare C atoms and chains become graphite, so any other fragments can jam the face, and delay that by over 100 K.", "rev-vdW-DF2": 0.0, "r²SCAN+rVV10": 0.0, "optB88-vdW": 0.0, "RPBE": 0.0}, {"member": "Ir(EtCp)(cod)", "note": "The precursor's carbon has no sink in the model's main runs, so any that stays shuts the face, and limits the growth by assumption. A lack of deposition by the precursor alone, or a window's upper end, is therefore no sign that it's stable. In the other limit, if its carbon can also become graphite with no barrier, which may be too easy, the precursor alone first goes on depositing at 350 °C in rev-vdW-DF2. Only bare C atoms and chains become graphite, so any other fragments can jam the face, and delay that by over 100 K.", "rev-vdW-DF2": 0.0, "r²SCAN+rVV10": 0.0, "optB88-vdW": 0.0, "RPBE": 0.0}, {"member": "Ir(Me-amd)(CO)2", "note": "The precursor's carbon has no sink in the model's main runs, so any that stays shuts the face, and limits the growth by assumption. A lack of deposition by the precursor alone, or a window's upper end, is therefore no sign that it's stable. In the other limit, if its carbon can also become graphite with no barrier, which may be too easy, the precursor alone first goes on depositing at 175 °C in rev-vdW-DF2. Only bare C atoms and chains become graphite, so any other fragments can jam the face, and delay that by over 100 K. Growth counts as self-limited at 225 to 300 °C in rev-vdW-DF2; 250 to 325 °C in r²SCAN+rVV10, though it's unlimited at a lower temperature. Only thresholds tell the two apart, so it may still rise in step with the dose.", "rev-vdW-DF2": 0.0, "r²SCAN+rVV10": 0.0, "optB88-vdW": 0.0, "RPBE": 0.0}, {"member": "Ir(MeCp)(chd)", "note": "The precursor's carbon has no sink in the model's main runs, so any that stays shuts the face, and limits the growth by assumption. A lack of deposition by the precursor alone, or a window's upper end, is therefore no sign that it's stable. In the other limit, if its carbon can also become graphite with no barrier, which may be too easy, the precursor alone first goes on depositing at 425 °C in rev-vdW-DF2. Only bare C atoms and chains become graphite, so any other fragments can jam the face, and delay that by over 100 K.", "rev-vdW-DF2": 0.0, "r²SCAN+rVV10": 0.0, "optB88-vdW": 0.0, "RPBE": 0.0}, {"member": "Ir(MeCp)(cod)", "note": "The precursor's carbon has no sink in the model's main runs, so any that stays shuts the face, and limits the growth by assumption. A lack of deposition by the precursor alone, or a window's upper end, is therefore no sign that it's stable. In the other limit, if its carbon can also become graphite with no barrier, which may be too easy, the precursor alone first goes on depositing at 400 °C in rev-vdW-DF2. Only bare C atoms and chains become graphite, so any other fragments can jam the face, and delay that by over 100 K.", "rev-vdW-DF2": 0.0, "r²SCAN+rVV10": 0.0, "optB88-vdW": 0.0, "RPBE": 0.0}, {"member": "Ir(acac)(CO)2", "note": "The precursor's carbon has no sink in the model's main runs, so any that stays shuts the face, and limits the growth by assumption. A lack of deposition by the precursor alone, or a window's upper end, is therefore no sign that it's stable. In the other limit, if its carbon can also become graphite with no barrier, which may be too easy, the precursor alone first goes on depositing at 175 °C in rev-vdW-DF2. Only bare C atoms and chains become graphite, so any other fragments can jam the face, and delay that by over 100 K.", "rev-vdW-DF2": 0.0, "r²SCAN+rVV10": 0.0, "optB88-vdW": 0.0, "RPBE": 0.0}, {"member": "Ir(acac)3", "note": "The precursor's carbon has no sink in the model's main runs, so any that stays shuts the face, and limits the growth by assumption. A lack of deposition by the precursor alone, or a window's upper end, is therefore no sign that it's stable. In the other limit, if its carbon can also become graphite with no barrier, which may be too easy, the precursor alone first goes on depositing at 225 °C in rev-vdW-DF2. Only bare C atoms and chains become graphite, so any other fragments can jam the face, and delay that by over 100 K.", "rev-vdW-DF2": 0.0, "r²SCAN+rVV10": 0.0, "optB88-vdW": 0.0, "RPBE": 0.0}, {"member": "Ir(cod)Cp", "note": "The precursor's carbon has no sink in the model's main runs, so any that stays shuts the face, and limits the growth by assumption. A lack of deposition by the precursor alone, or a window's upper end, is therefore no sign that it's stable. In the other limit, if its carbon can also become graphite with no barrier, which may be too easy, the precursor alone first goes on depositing at 450 °C in rev-vdW-DF2. Only bare C atoms and chains become graphite, so any other fragments can jam the face, and delay that by over 100 K.", "rev-vdW-DF2": 0.0, "r²SCAN+rVV10": 0.0, "optB88-vdW": 0.0, "RPBE": 0.0}, {"member": "Ir(hfac)(CO)2", "note": "The precursor's carbon has no sink in the model's main runs, so any that stays shuts the face, and limits the growth by assumption. A lack of deposition by the precursor alone, or a window's upper end, is therefore no sign that it's stable. In the other limit, if its carbon can also become graphite with no barrier, which may be too easy, the precursor alone still stops up to 650 °C in rev-vdW-DF2. Other residues, or fragments that don't reach bare C, can still shut the face, so that is no sign of stability either. ", "rev-vdW-DF2": 0.0, "r²SCAN+rVV10": 0.0, "optB88-vdW": 0.0, "RPBE": 0.0}, {"member": "IrCl(CO)3", "note": "At 200 °C rev-vdW-DF2 favours solid C after HCHO, by 0.43 eV an atom. The model keeps such atoms on top, for another dose to remove, so a real film may be less pure, or that solid. The precursor's carbon has no sink in the model's main runs, so any that stays shuts the face, and limits the growth by assumption. A lack of deposition by the precursor alone, or a window's upper end, is therefore no sign that it's stable. In the other limit, if its carbon can also become graphite with no barrier, which may be too easy, the precursor alone first goes on depositing at 200 °C in rev-vdW-DF2. Only bare C atoms and chains become graphite, so any other fragments can jam the face, and delay that by over 100 K. IrCl3 (which is assumed to be as volatile as IrI3) leaves as fast as its vapour pressure in the model allows at 525 to 625 °C in rev-vdW-DF2; 575 to 650 °C in r²SCAN+rVV10; 550 to 650 °C in optB88-vdW. That rate is an upper bound, and the pressure can be several powers of ten off, so any etching, onset or end of growth there is unsure.", "rev-vdW-DF2": 100.0, "r²SCAN+rVV10": 100.0, "RPBE": 0.0}, {"member": "IrCl3", "note": "With shared crowding, 50 K. At 175 °C rev-vdW-DF2 favours solid C after HCHO, by 0.35 eV an atom. The model keeps such atoms on top, for another dose to remove, so a real film may be less pure, or that solid. In rev-vdW-DF2, if it is as volatile as IrI3, IrCl3's dose is over 10,000 times its vapour pressure at 50 to 600 °C, so it would probably just condense there. The model doesn't let it, so any growth there may be false.", "rev-vdW-DF2": 150.0, "r²SCAN+rVV10": 175.0, "optB88-vdW": 150.0, "RPBE": 0.0}, {"member": "IrCp(CO)2", "note": "As the precursor lands, a ligand already lets go of much of its hold on the metal, so its binding includes that, and its first barriers aren't those of the whole molecule. Whether a search finds such a form is partly chance, and can make similar precursors' binding differ by over 2 eV. The precursor's carbon has no sink in the model's main runs, so any that stays shuts the face, and limits the growth by assumption. A lack of deposition by the precursor alone, or a window's upper end, is therefore no sign that it's stable. In the other limit, if its carbon can also become graphite with no barrier, which may be too easy, the precursor alone first goes on depositing at 450 °C in rev-vdW-DF2. Only bare C atoms and chains become graphite, so any other fragments can jam the face, and delay that by over 100 K.", "rev-vdW-DF2": 0.0, "r²SCAN+rVV10": 0.0, "optB88-vdW": 0.0, "RPBE": 0.0}, {"member": "IrF6", "note": "IrF4 leaves as fast as its vapour pressure in the model allows at 75 °C in r²SCAN+rVV10; 50 °C in optB88-vdW. That rate is an upper bound, and the pressure can be several powers of ten off, so any etching, onset or end of growth there is unsure. Up to 400 °C the film is etched as IrF4 in only some functionals (350 to 400 °C in RPBE), so that may be their error. Whether the film grows up to 400 °C in rev-vdW-DF2 is reversed if a metal atom can join or leave the film with one halogen, as at a kink.", "rev-vdW-DF2": 0.0, "r²SCAN+rVV10": 0.0, "optB88-vdW": 0.0, "RPBE": 0.0}, {"member": "IrH(CO)4", "note": "The precursor's carbon has no sink in the model's main runs, so any that stays shuts the face, and limits the growth by assumption. A lack of deposition by the precursor alone, or a window's upper end, is therefore no sign that it's stable. In the other limit, if its carbon can also become graphite with no barrier, which may be too easy, the precursor alone first goes on depositing at 75 °C in rev-vdW-DF2. Only bare C atoms and chains become graphite, so any other fragments can jam the face, and delay that by over 100 K.", "rev-vdW-DF2": 0.0, "r²SCAN+rVV10": 0.0, "optB88-vdW": 0.0, "RPBE": 0.0}, {"member": "IrH(PF3)4", "note": "Growth counts as self-limited at 425 °C in r²SCAN+rVV10, though it's unlimited at a lower temperature. Only thresholds tell the two apart, so it may still rise in step with the dose. ", "rev-vdW-DF2": 0.0, "r²SCAN+rVV10": 0.0, "optB88-vdW": 25.0, "RPBE": 0.0}]}]}